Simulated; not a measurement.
{"property": "local vibrational modes of a defect", "host": "β-Si₃N₄", "formula": "Si3N4", "defect": "C on a site of N", "symbol": "C_N", "charge": "-1", "space_group_of_the_host": "P6_3/m", "series": ["Local modes of an atom on a site of N in β-Si₃N₄", "Local modes of C_N in β-Si₃N₄, by charge", "Local modes of C_N(-1) across hosts"], "method": "Every value is calculated by DFT, and not measured, in the plane-wave PAW program VASP 6.6.1, and is in the meta-GGA r²SCAN unless it's under another method's name. The cell has 84 sites, on the lattice of r²SCAN in our DFT code, with one mean-value k-point, a cutoff of 500 eV and the PAW files C_GW_new, N_GW_new and Si. Its charge has a uniform background, and its forces no correction for that. Each run began with a rough one in PBEsol, from neutral atoms, whose mismatch in charge can set off a BRMIX warning there. The form and spin that it starts from were the lowest at this charge in HSE06, in a search of many sites, shapes and spins in our DFT code, on an earlier build, in which this charge is stable for some Fermi levels. That leaves out states whose carrier spreads into the host's bands. Such a search misses a lower form in about 4% of cases. r²SCAN relaxed that start, and moved the light atom (C#1) by ±0.02 Å along three axes. The other force constants began as the perfect supercell's in r²SCAN, with guessed springs for new bonds. Those that a local mode needs were then calculated, by further moves along it, until at least 95% of it lay along calculated moves. That analysis is by our own code. To compare methods, the screened hybrid HSE06 and the GGAs PBEsol and RPBE were each set to relax the defect in that cell, and to move it there along the highest of those modes, up to three (only the highest of a degenerate set), allowing for a small change in their shape. All keep that one lattice. Each method's own would change its values. There is no dispersion term, spin–orbit coupling, temperature or zero-point expansion of the lattice.", "lab_check": "For modes of heavier atoms, r²SCAN passed a check against 45 measured lines in semiconductors, with none in an oxide. It found no mode for one. Its harmonic values of the rest were 2.0% off on average and 9% at worst, and its changes between defects in one host were 8% off, with the right sign in 269 of the 270 that were over 3%. HSE06 was about 2% off, and PBEsol and RPBE 3 to 4% too low. Over both H and heavier atoms, 45 isotope shifts were 4.6% off. Most of the measured lines were read in abstracts, reviews and tables, and no mode in a gap of the host's bands was among them.", "known_error": "In 95 defects in oxides, nitrides and other crystals with wide gaps, a cell of about twice this size changed local modes by 0.5% on average and 2.6% at most, but for one that relaxed otherwise. A 2×2×2 k-mesh changed those of about 120 defects by 0.2% on average and 3% at most. Harder PAW files at 950 eV changed 115 defects' modes by 0.5% on average and 7% at most. Moving every atom changed three defects' by at most 0.2%. A mode near a band's edge can count as local in one cell and not in another, and one can be missed if it's weakly localised, above all in a gap, or if it lies mostly on a displaced neighbour. Under 1,000 cm⁻¹ HSE06's values, which come from its forces, are now and then rough. ", "definitions": "A local mode here lies outside the perfect crystal's phonon bands (over 1% above their top, or in a gap and 2.5% clear of them), and has at least 30% of its kinetic energy on the light atoms and their neighbours. The defect's other atoms may have modes of their own, which are given apart, and only where they were calculated and lie over 2% above the bands. The point group is that of the atoms within about 3 Å of the defect, to 0.05 Å. Modes that it makes degenerate are given as one, at their mean, since the cell's shape and its k-points can split them, and can lower the point group too. Wavenumbers are harmonic unless they're called anharmonic, and are for each element's commonest isotope. Whether a mode shows in infrared absorption or Raman scattering isn't calculated. A light atom's force constants and own wavenumbers are with every other atom held, along its three principal axes, and aren't lines of a spectrum. Its quartiles are those of the wavenumbers among which its kinetic energy along that axis is shared once all atoms move. Inside the host's bands these are rough, since they rest mostly on the perfect crystal's force constants, and are no sharp lines. A small v is a vacancy.", "structure_in_r²SCAN": {"shape": "One C lies on a 3-fold site of N, with 3 Si at 1.73 to 1.74 Å.", "point_group": "Cs", "atoms_Å": {"C#1": "0.000 0.000 0.000", "Si#2": "-1.589 0.688 -0.003", "Si#3": "0.839 -0.469 -1.449", "Si#4": "0.838 -0.473 1.449"}, "largest_force_left_eV/Å": 0.007}, "electrons_in_r²SCAN": {"net_spin_μB": 0, "least_gap_within_one_spin_at_the_k_point_eV": 4.29, "energies_of_other_net_spins_above_it_unrelaxed_eV": {"2 μB": 4.53}}, "top_of_the_host's_phonon_bands_in_r²SCAN": "1121 cm⁻¹, from the force constants of a perfect cell of 168 sites. Those lack the long-range field of the longest longitudinal optical waves, which may lie higher, or in a gap. Without that field a gap among the optical bands can also close, and a mode in it then isn't listed.", "local_modes": [{"r²SCAN_wavenumber_cm⁻¹": 1177, "degeneracy": 1, "lies": "5% above the host's phonon bands, but so near them that the longest longitudinal optical waves, which the cell lacks, may reach it", "shares_of_its_kinetic_energy": {"C#1": 0.74, "Si#2": 0.09, "Si#3": 0.03, "Si#4": 0.03}, "moves_for_a_longest_of_1": {"C#1": "0.89 -0.45 0.00", "Si#2": "-0.21 0.09 0.00", "Si#3": "-0.08 0.04 0.08", "Si#4": "-0.08 0.05 -0.08"}, "changes_of_bonds_with_those_moves": {"C#1–Si#2": 1.22, "C#1–Si#3": -0.68, "C#1–Si#4": -0.67}, "direction_of_C#1's_move": "90° from the c axis", "isotopes_in_r²SCAN": [{"change": "¹³C in place of ¹²C at C#1", "wavenumber_cm⁻¹": 1145, "shift_cm⁻¹": -32.8}, {"change": "³⁰Si in place of ²⁸Si at Si#2", "wavenumber_cm⁻¹": 1174, "shift_cm⁻¹": -3.3}], "by_method_cm⁻¹": {"r²SCAN": 1177, "HSE06": 1178, "PBEsol": 1159, "RPBE": 1170}, "methods'_range_as_%_of_their_mean": 1.7}], "light_atoms_in_r²SCAN": [{"atom": "C#1", "neighbours_Å": {"Si#2": 1.732, "Si#3": 1.739, "Si#4": 1.74}, "principal_axes": [{"axis": "-0.90 0.44 0.00", "force_constant_eV/Å²": 50.7, "own_wavenumber_cm⁻¹": 1072, "quartiles_cm⁻¹": [1080, 1180, 1180]}, {"axis": "0.00 0.00 1.00", "force_constant_eV/Å²": 42.0, "own_wavenumber_cm⁻¹": 975, "quartiles_cm⁻¹": [980, 1080, 1110]}, {"axis": "0.44 0.90 0.00", "force_constant_eV/Å²": 6.65, "own_wavenumber_cm⁻¹": 388, "quartiles_cm⁻¹": [300, 330, 430]}]}], "bonds_by_method_Å": {"mean from C#1 to Si#2, Si#3 and Si#4": {"r²SCAN": 1.737, "HSE06": 1.739, "PBEsol": 1.741, "RPBE": 1.738}}, "host_crystal": {"primitive_cell_Å": ["0.0000 0.0000 -2.9061", "3.8027 -6.5865 0.0000", "-7.6055 0.0000 0.0000"], "supercell_matrices": {"84 sites": [[2, 1, 0], [2, -1, -1], [-2, 0, -1]]}}, "run_times": ["r²SCAN relaxation, force constants and local modes, in VASP, in the small cell (84 atoms): 781 s on 16 vCPUs (AMD EPYC).", "HSE06 relaxation and displacements, in VASP, in the small cell (84 atoms): 550 s on 16 vCPUs (AMD EPYC).", "PBEsol relaxation and displacements, in VASP, in the small cell (84 atoms): 204 s on 16 vCPUs (AMD EPYC).", "RPBE relaxation and displacements, in VASP, in the small cell (84 atoms): 286 s on 16 vCPUs (Intel Xeon).", "r²SCAN single point at another spin, in VASP, in the small cell (84 atoms): 118 s on 16 vCPUs (Intel Xeon)."]}